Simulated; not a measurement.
{"formula": "Cu3F8", "space_group": "P2_1/c", "property": "magnetic ground state among collinear orders", "method": {"name": "r²SCAN", "program": "dft", "known_error": "On insulators without a U in our tests, it told rightly whether a magnet has a net moment or is an antiferromagnet in 124 of 135, missed measured ordered moments by 0.4 μB on average, and gave an order to 9 of 22 that really have none. Its competing phases and elements may have used one too. Put on one zero, their energies agreed within 0.13 meV per atom in nine of ten, but about one magnetic run in fifty ended in another state."}, "notes": ["The moments are spins alone, and a site's is that within a sphere whose radius is about 0.4 of its atom's shortest bond.", "A label such as Cu1 counts that element's sites, in the structure's order."], "caution": "Some of these results are doubtful; see the notes after them.", "values": {"magnetic_order": "ferrimagnetic", "kind_of_order_is_decided_in_this_method": true, "net_moment_μB_per_formula_unit": 3.0, "magnetisation_T": 0.27, "site_moments_μB": {"Cu1": -0.55, "Cu2": 1.16, "F1": 0.07, "F2": 0.21, "F3": 0.25, "F4": 0.08}, "list_of_orders": [{"order": "the ground state's order (spins opposed in none of the Cu2–Cu2 pairs at 2.96 Å, all of the Cu1–Cu2 pairs at 3.47 Å and all at 3.57 Å)", "energy_meV_per_magnetic_atom": -62}, {"order": "spins opposed in all of the Cu2–Cu2 pairs at 2.96 Å, all of the Cu1–Cu2 pairs at 3.47 Å and all at 3.57 Å", "energy_meV_per_magnetic_atom": -60}, {"order": "spins opposed in all of the Cu2–Cu2 pairs at 2.96 Å, none of the Cu1–Cu2 pairs at 3.47 Å and all at 3.57 Å", "energy_meV_per_magnetic_atom": -42}, {"order": "parallel spins", "energy_meV_per_magnetic_atom": 0}]}, "structure": {"cell": {"a": 5.009, "b": 11.228, "c": 5.084, "beta": 115.96}, "sites": [["Cu", "2a", 0, 0, 0], ["Cu", "4e", 0.373, 0.1853, 0.6144], ["F", "4e", -0.1009, 0.5783, 0.1497], ["F", "4e", 0.1599, 0.1843, 0.851], ["F", "4e", 0.405, 0.6975, 0.1051], ["F", "4e", 0.6205, 0.0642, 0.8473]], "relaxed_in": "r²SCAN", "starting_structure": "a guess, made by putting other elements into another crystal's structure, and relaxing or resizing it with learned potentials"}, "ground_state": {"method": "r²SCAN", "program": "dft", "energy_above_hull_meV_per_atom": 20}, "notes_on_the_results": {"notes": ["By their coarse meshes of k-points, the list's energies can be several meV off.", "The crystal's relaxation moved far from the starting structure.", "Spins are parallel out to 2.93 Å, and opposed in all of the Cu1–Cu2 pairs at 3.53 Å and in all at 3.56 Å. The pairs that F bridges at over 140° are Cu–F–Cu at 3.53 Å (143°) and 3.56 Å (145°), all opposed.", "This is the lowest state found from 24 collinear starts. The list's distances and energies, per Cu, are from rougher runs with fewer k-points, on one structure from earlier in the search, far from the final one. With the two compared states relaxed and with the full k-points, this state lies 41 meV per Cu below parallel spins. The list leaves out further states, from −11.1 up.", "Without a U, the gap in r²SCAN of a compound with moments on an open d shell can be several times too narrow."]}}